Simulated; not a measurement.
{"series": "Selective deposition: MoCp₂H₂ [bis(cyclopentadienyl)dihydridomolybdenum] on a layer of each inhibitor on amorphous Si₃N₄ with 4.3 NH₂ and 4.3 NH per nm²", "what_changes": "the inhibitor", "about": "These values are gathered from the members' own records, and the series may have further members that aren't given here. A pair of members is compared in the methods that have both. The methods disagree on it if two put it in opposite orders, each by more than any stated margin, and it's otherwise too close to tell if one is within that margin. Signs are counted likewise. A percentage is null where the mean size is within the margin. Agreement between methods doesn't show that they're right.", "quantities": [{"quantity": "the whole precursor's adsorption energy on the full layer, in eV", "methods_and_checks": ["Plane-wave PAW DFT on slabs in the DFT code. Learned potentials proposed the structures, r²SCAN+rVV10 converged them, and any other method is a single point on those. Energies have no zero-point terms. Each member has the fastest of its searched reactions, by transition-state theory at 250 °C and 10 Pa, so the sort can change along the series. A product can fall back until its by-product leaves, or until a further step uses it up, which is assumed to take a second. An H atom that splits off an arriving molecule on a metal is assumed not to return. The layer is one packing in a small periodic cell, on an ideal slab, and a missing molecule repeats in every cell. A real layer has a range of gaps, and boundaries and dirt, and can spread aside to make room. A co-reactant can also change it, as by hydrolysing a silane's remaining ligands. So these numbers don't say whether a real film grows. No barrier in a layer has been checked against a measurement. Forty cases on layers were searched again, from another seed and with twice the effort. In r²SCAN+rVV10, 76 bound states moved by 0.06 eV on average (5% of the binding), and three were lower by 0.2 to 0.9 eV. 126 reactions' tops moved by 0.15 eV (13% of their mean distance from the gas's level): 12 were lower by 0.2 to 1.3 eV, and 14 higher by 0.2 to 1.0. So the fastest rate at 250 °C moved over a hundredfold on 17 of 75 faces. Both searches share their potentials and their rules for sites, and can miss the same path. These are calculated steps on ideal slabs, and no forecast of whether or where a film grows, even where the methods agree. A rule that we built on such steps called 22 of 50 published cases of selective deposition rightly (44%), where always saying “no selectivity” gets 25."], "members": [{"member": "AcOH [acetic acid]", "r²SCAN+rVV10": -0.84, "rev-vdW-DF2": -0.75, "optB88-vdW": -1.03, "HSE06-D3(BJ)": -0.91}]}, {"quantity": "the energy of the fastest reaction's top on the full layer, from the reactants, in eV", "methods_and_checks": ["Plane-wave PAW DFT on slabs in the DFT code. Learned potentials proposed the structures, r²SCAN+rVV10 converged them, and any other method is a single point on those. Energies have no zero-point terms. Each member has the fastest of its searched reactions, by transition-state theory at 250 °C and 10 Pa, so the sort can change along the series. A product can fall back until its by-product leaves, or until a further step uses it up, which is assumed to take a second. An H atom that splits off an arriving molecule on a metal is assumed not to return. The layer is one packing in a small periodic cell, on an ideal slab, and a missing molecule repeats in every cell. A real layer has a range of gaps, and boundaries and dirt, and can spread aside to make room. A co-reactant can also change it, as by hydrolysing a silane's remaining ligands. So these numbers don't say whether a real film grows. No barrier in a layer has been checked against a measurement. Forty cases on layers were searched again, from another seed and with twice the effort. In r²SCAN+rVV10, 76 bound states moved by 0.06 eV on average (5% of the binding), and three were lower by 0.2 to 0.9 eV. 126 reactions' tops moved by 0.15 eV (13% of their mean distance from the gas's level): 12 were lower by 0.2 to 1.3 eV, and 14 higher by 0.2 to 1.0. So the fastest rate at 250 °C moved over a hundredfold on 17 of 75 faces. Both searches share their potentials and their rules for sites, and can miss the same path. These are calculated steps on ideal slabs, and no forecast of whether or where a film grows, even where the methods agree. A rule that we built on such steps called 22 of 50 published cases of selective deposition rightly (44%), where always saying “no selectivity” gets 25."], "members": [{"member": "AcOH [acetic acid]", "note": "N–H* + MoCp₂H₂ → N–MoH(C₅H₅)₂* + H₂.", "r²SCAN+rVV10": 2.37, "rev-vdW-DF2": 2.5, "optB88-vdW": 2.12, "HSE06-D3(BJ)": 2.52}]}, {"quantity": "the whole precursor's adsorption energy on the layer with one molecule missing, in eV", "methods_and_checks": ["Plane-wave PAW DFT on slabs in the DFT code. Learned potentials proposed the structures, r²SCAN+rVV10 converged them, and any other method is a single point on those. Energies have no zero-point terms. Each member has the fastest of its searched reactions, by transition-state theory at 250 °C and 10 Pa, so the sort can change along the series. A product can fall back until its by-product leaves, or until a further step uses it up, which is assumed to take a second. An H atom that splits off an arriving molecule on a metal is assumed not to return. The layer is one packing in a small periodic cell, on an ideal slab, and a missing molecule repeats in every cell. A real layer has a range of gaps, and boundaries and dirt, and can spread aside to make room. A co-reactant can also change it, as by hydrolysing a silane's remaining ligands. So these numbers don't say whether a real film grows. No barrier in a layer has been checked against a measurement. Forty cases on layers were searched again, from another seed and with twice the effort. In r²SCAN+rVV10, 76 bound states moved by 0.06 eV on average (5% of the binding), and three were lower by 0.2 to 0.9 eV. 126 reactions' tops moved by 0.15 eV (13% of their mean distance from the gas's level): 12 were lower by 0.2 to 1.3 eV, and 14 higher by 0.2 to 1.0. So the fastest rate at 250 °C moved over a hundredfold on 17 of 75 faces. Both searches share their potentials and their rules for sites, and can miss the same path. These are calculated steps on ideal slabs, and no forecast of whether or where a film grows, even where the methods agree. A rule that we built on such steps called 22 of 50 published cases of selective deposition rightly (44%), where always saying “no selectivity” gets 25."], "members": [{"member": "AcOH [acetic acid]", "r²SCAN+rVV10": -0.87, "rev-vdW-DF2": -0.76, "optB88-vdW": -1.04, "HSE06-D3(BJ)": -0.91, "ωB97M-V": -1.01}]}, {"quantity": "the energy of the fastest reaction's top on the layer with one molecule missing, from the reactants, in eV", "methods_and_checks": ["Plane-wave PAW DFT on slabs in the DFT code. Learned potentials proposed the structures, r²SCAN+rVV10 converged them, and any other method is a single point on those. Energies have no zero-point terms. Each member has the fastest of its searched reactions, by transition-state theory at 250 °C and 10 Pa, so the sort can change along the series. A product can fall back until its by-product leaves, or until a further step uses it up, which is assumed to take a second. An H atom that splits off an arriving molecule on a metal is assumed not to return. The layer is one packing in a small periodic cell, on an ideal slab, and a missing molecule repeats in every cell. A real layer has a range of gaps, and boundaries and dirt, and can spread aside to make room. A co-reactant can also change it, as by hydrolysing a silane's remaining ligands. So these numbers don't say whether a real film grows. No barrier in a layer has been checked against a measurement. Forty cases on layers were searched again, from another seed and with twice the effort. In r²SCAN+rVV10, 76 bound states moved by 0.06 eV on average (5% of the binding), and three were lower by 0.2 to 0.9 eV. 126 reactions' tops moved by 0.15 eV (13% of their mean distance from the gas's level): 12 were lower by 0.2 to 1.3 eV, and 14 higher by 0.2 to 1.0. So the fastest rate at 250 °C moved over a hundredfold on 17 of 75 faces. Both searches share their potentials and their rules for sites, and can miss the same path. These are calculated steps on ideal slabs, and no forecast of whether or where a film grows, even where the methods agree. A rule that we built on such steps called 22 of 50 published cases of selective deposition rightly (44%), where always saying “no selectivity” gets 25."], "members": [{"member": "AcOH [acetic acid]", "note": "[C₂H₃O₂]* + MoCp₂H₂ → H* + [C₂H₃O₂]MoH(C₅H₅)₂, where the inhibitor's group is in square brackets.", "rev-vdW-DF2": 2.31, "optB88-vdW": 2.0, "HSE06-D3(BJ)": 2.21, "ωB97M-V": 2.15}]}]}